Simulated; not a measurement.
{"formula": "Sr2PtSn3", "space_group": "Fmmm", "property": "plasma frequency and Fermi velocity", "method": {"name": "r²SCAN", "program": "The DFT code and BoltzTraP2 26.3.1", "known_error": "In our tests on 28 metals, its plasma frequencies missed the measured ones by 13% in the median and were mostly too high, most of all in the magnets Fe and FeSn, at 1.7 and 2.6 times the measured."}, "notes": ["BoltzTraP2 interpolated the bands from 711 irreducible k-points. The sums over the Fermi surface are at 300 K, without spin–orbit coupling. The plasma frequency is Drude's, unscreened. All electrons are taken to have one mean free path λ, which isn't calculated. Correlations that make electrons heavier are left out."], "structure": {"cell": {"a": 9.388, "b": 9.448, "c": 16.224}, "sites": [["Sr", "8f", 0.25, 0.25, 0.25], ["Sr", "8h", 0, 0.2443, 0], ["Pt", "8i", 0, 0, 0.1658], ["Sn", "8i", 0, 0, 0.3255], ["Sn", "16n", 0.241, 0, 0.087]], "relaxed_in": "r²SCAN", "starting_structure": "a guess, made by putting other elements into a known structure and scaling its cell"}, "values": {"plasma_frequency_eV": 2.91, "rms_fermi_velocity_1e5_m_per_s": 4.94, "resistivity_times_mean_free_path_1e-16_ohm_m2": 30.4, "lowest_plasma_frequency_eV": 2.18, "highest_plasma_frequency_eV": 3.35, "resistivity_times_mean_free_path_along_best_axis_1e-16_ohm_m2": 22.9, "resistivity_times_mean_free_path_along_worst_axis_1e-16_ohm_m2": 50.2}, "ground_state": {"method": "r²SCAN", "program": "dft", "energy_above_hull_meV_per_atom": 53, "magnetic_order": "none"}, "notes_on_the_results": {"notes": ["The plasma frequency is 3.35 eV along c, 3.07 along a and 2.18 along b, with a root mean square of 2.91. On their own k-mesh, these sums have 0.40 states per eV and atom at the Fermi level.", "The resistivity times λ is 22.9 × 10⁻¹⁶ Ω m² along c, 28.4 along a and 50.2 along b, with a harmonic mean of 30.4."]}, "run_times": {"this_property": ["r²SCAN single point with band energies, 7 runs (12 atoms, 147 k-points): from 12 s (bands at 45 k-points) to 62 s (bands at 320 k-points) on 16 vCPUs, summing to 4.2 min.", "BoltzTraP2, band interpolation and Boltzmann transport, 4 runs (12 atoms, 7 bands): from 2 s (45 irreducible k-points) to 7 s (711 irreducible k-points) on 4 vCPUs (AMD EPYC), summing to 17 s.", "Together these used 69 vCPU-minutes."]}}